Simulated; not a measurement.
{"series": "added X (9.5 per nm², or 1 for each (1×1) cell of the unreconstructed face), on bare ZrN(100)", "what_changes": "the halogen X", "about": "These values are gathered from the members' own records, and the series may have further members that aren't given here. A pair of members is compared in the methods that have both. The methods disagree on it if two put it in opposite orders, each by more than any stated margin, and it's otherwise too close to tell if one is within that margin. Signs are counted likewise. A percentage is null where the mean size is within the margin. Agreement between methods doesn't show that they're right.", "quantities": [{"quantity": "the mean energy of 1/2 X₂(g) → X(surface), in eV", "methods_and_checks": ["r²SCAN+rVV10, on the lowest structures that a search on learned potentials and DFT's relaxations found. A mean or a change counts from the starting surface. RPBE and rev-vdW-DF2 are single points on the r²SCAN+rVV10 structures and lattice, and of those only rev-vdW-DF2 has dispersion. The cell keeps the untreated lattice, so a modified layer can be strained. Energies have no zero-point, thermal or spin–orbit terms, and none is a barrier. These values haven't been checked against measurements."], "members": [{"member": "F", "note": "Back bonds broken in the cell: 5. Added atoms that lie beneath a neighbour: 0. Atoms other than H, N, O, S and halogens that lie over 1.2 Å from the starting places that they best match: 1 Zr (up to 5.7 Å; 1 lifted by over 1.5 Å, and at most 2.6). New bonds among the surface's own atoms: 1 Zr–N. Its own record lists a doubt.", "r²SCAN+rVV10": -4.95, "RPBE": -4.39, "rev-vdW-DF2": -4.6}, {"member": "Cl", "note": "The added atoms lie on the surface, and break none of its back bonds.", "r²SCAN+rVV10": -2.95, "RPBE": -2.16, "rev-vdW-DF2": -2.62}, {"member": "Br", "note": "The added atoms lie on the surface, and break none of its back bonds.", "r²SCAN+rVV10": -2.45, "RPBE": -1.58, "rev-vdW-DF2": -2.13}, {"member": "I", "note": "Back bonds broken in the cell: 5. Added atoms that lie beneath a neighbour: 3. Atoms other than H, N, O, S and halogens that lie over 1.2 Å from the starting places that they best match: 1 Zr (up to 7.1 Å; 1 lifted by over 1.5 Å, and at most 5.0). Its own record lists a doubt.", "r²SCAN+rVV10": -1.72, "RPBE": -1.09, "rev-vdW-DF2": -1.44}], "agreement": {"margin": 0.03, "all methods": {"on_each_member's_sign": {"agree": 4, "disagree": 0}, "on_each_pair's_order": {"agree": 6, "disagree": 0}}, "RPBE against r²SCAN+rVV10": {"on_each_member's_sign": {"agree": 4, "disagree": 0}, "on_each_pair's_order": {"agree": 6, "disagree": 0}, "mean_difference": 0.713, "mean_absolute_difference_as_percent_of_the_mean_size": 23.6, "mean_absolute_difference_in_changes_between_members_as_percent_of_their_mean_size": 10.7}, "rev-vdW-DF2 against r²SCAN+rVV10": {"on_each_member's_sign": {"agree": 4, "disagree": 0}, "on_each_pair's_order": {"agree": 6, "disagree": 0}, "mean_difference": 0.32, "mean_absolute_difference_as_percent_of_the_mean_size": 10.6, "mean_absolute_difference_in_changes_between_members_as_percent_of_their_mean_size": 2.2}}}, {"quantity": "the change of the work function, in eV", "methods_and_checks": [{"for": ["F", "I"], "about": "r²SCAN+rVV10, on the lowest structures that a search on learned potentials and DFT's relaxations found. A mean or a change counts from the starting surface. RPBE and rev-vdW-DF2 are single points on the r²SCAN+rVV10 structures and lattice, and of those only rev-vdW-DF2 has dispersion. The cell keeps the untreated lattice, so a modified layer can be strained. Energies have no zero-point, thermal or spin–orbit terms, and none is a barrier. These values haven't been checked against measurements. A rebuilt layer's shift of levels depends on the structure that its search ended in, which all the methods share. In 76 such layers a second search moved it by a mean 22% (0.24 eV) in r²SCAN+rVV10, and by up to 2 eV, with a change of sign. It moved 78 plain overlayers' shifts by a mean 4%, and seven of those by 0.05 to 0.5 eV."}, {"for": ["Cl", "Br"], "about": "r²SCAN+rVV10, on the lowest structures that a search on learned potentials and DFT's relaxations found. A mean or a change counts from the starting surface. RPBE and rev-vdW-DF2 are single points on the r²SCAN+rVV10 structures and lattice, and of those only rev-vdW-DF2 has dispersion. The cell keeps the untreated lattice, so a modified layer can be strained. Energies have no zero-point, thermal or spin–orbit terms, and none is a barrier. These values haven't been checked against measurements."}], "members": [{"member": "F", "note": "Its own record lists a doubt.", "r²SCAN+rVV10": 3.07, "RPBE": 3.08, "rev-vdW-DF2": 2.85}, {"member": "Cl", "r²SCAN+rVV10": 3.68, "RPBE": 3.62, "rev-vdW-DF2": 3.32}, {"member": "Br", "r²SCAN+rVV10": 3.26, "RPBE": 3.15, "rev-vdW-DF2": 2.86}, {"member": "I", "note": "Its own record lists a doubt.", "r²SCAN+rVV10": 3.1, "RPBE": 3.07, "rev-vdW-DF2": 2.73}], "agreement": {"margin": 0.03, "all methods": {"on_each_member's_sign": {"agree": 4, "disagree": 0}, "on_each_pair's_order": {"agree": 4, "disagree": 0, "too_close_to_tell": 2}}, "RPBE against r²SCAN+rVV10": {"on_each_member's_sign": {"agree": 4, "disagree": 0}, "on_each_pair's_order": {"agree": 5, "disagree": 0, "too_close_to_tell": 1}, "mean_difference": -0.0475, "mean_absolute_difference_as_percent_of_the_mean_size": 1.6, "mean_absolute_difference_in_changes_between_members_as_percent_of_their_mean_size": 19.6}, "rev-vdW-DF2 against r²SCAN+rVV10": {"on_each_member's_sign": {"agree": 4, "disagree": 0}, "on_each_pair's_order": {"agree": 4, "disagree": 0, "too_close_to_tell": 2}, "mean_difference": -0.338, "mean_absolute_difference_as_percent_of_the_mean_size": 10.3, "mean_absolute_difference_in_changes_between_members_as_percent_of_their_mean_size": 27.6}}}, {"quantity": "the energy to take off ZrX(g), in eV", "methods_and_checks": ["r²SCAN+rVV10. Each value is one local removal from the lowest structure that a search found, with ligands from within 5 Å. What stays behind was only relaxed, so a value is an upper bound, and can jump by several eV between members with the atom that was within reach and how well its hole heals. All the methods share those structures, so their agreement doesn't make such a jump a trend in etching. None has been checked against a measurement. RPBE and rev-vdW-DF2 are single points on the r²SCAN+rVV10 structures and lattice, and of those only rev-vdW-DF2 has dispersion. The cell keeps the untreated lattice, so a modified layer can be strained. Energies have no zero-point, thermal or spin–orbit terms, and none is a barrier."], "members": [{"member": "F", "note": "Bonds cut: 5 Zr–N. It had 1 of its 1 ligand already. Its own record lists a doubt.", "r²SCAN+rVV10": 7.95, "RPBE": 6.81, "rev-vdW-DF2": 8.19}, {"member": "Cl", "note": "Bonds cut: 5 Zr–N. It had 1 of its 1 ligand already.", "r²SCAN+rVV10": 7.74, "RPBE": 6.04, "rev-vdW-DF2": 8.15}, {"member": "Br", "note": "Bonds cut: 5 Zr–N. It had 1 of its 1 ligand already.", "r²SCAN+rVV10": 7.4, "RPBE": 5.57, "rev-vdW-DF2": 7.85}], "agreement": {"margin": 0.03, "all methods": {"on_each_member's_sign": {"agree": 3, "disagree": 0}, "on_each_pair's_order": {"agree": 3, "disagree": 0}}, "RPBE against r²SCAN+rVV10": {"on_each_member's_sign": {"agree": 3, "disagree": 0}, "on_each_pair's_order": {"agree": 3, "disagree": 0}, "mean_difference": -1.56, "mean_absolute_difference_as_percent_of_the_mean_size": 20.2, "mean_absolute_difference_in_changes_between_members_as_percent_of_their_mean_size": 125.5}, "rev-vdW-DF2 against r²SCAN+rVV10": {"on_each_member's_sign": {"agree": 3, "disagree": 0}, "on_each_pair's_order": {"agree": 3, "disagree": 0}, "mean_difference": 0.367, "mean_absolute_difference_as_percent_of_the_mean_size": 4.8, "mean_absolute_difference_in_changes_between_members_as_percent_of_their_mean_size": 38.2}}}, {"quantity": "the energy to take off ZrX₄(g), in eV", "methods_and_checks": ["r²SCAN+rVV10. Each value is one local removal from the lowest structure that a search found, with ligands from within 5 Å. What stays behind was only relaxed, so a value is an upper bound, and can jump by several eV between members with the atom that was within reach and how well its hole heals. All the methods share those structures, so their agreement doesn't make such a jump a trend in etching. None has been checked against a measurement. RPBE and rev-vdW-DF2 are single points on the r²SCAN+rVV10 structures and lattice, and of those only rev-vdW-DF2 has dispersion. The cell keeps the untreated lattice, so a modified layer can be strained. Energies have no zero-point, thermal or spin–orbit terms, and none is a barrier."], "members": [{"member": "F", "note": "Bonds cut: 1 Zr–N and 4 Zr–F. It had 4 of its 4 ligands already. Its own record lists a doubt.", "r²SCAN+rVV10": 4.21, "RPBE": 2.14, "rev-vdW-DF2": 3.59}, {"member": "Cl", "note": "Bonds cut: 5 Zr–N and 4 Zr–Cl. It had 1 of its 4 ligands, and took 3 from other atoms.", "r²SCAN+rVV10": 4.0, "RPBE": 0.55, "rev-vdW-DF2": 3.67}, {"member": "Br", "note": "Bonds cut: 4 Zr–Br and 5 Zr–N. It had 1 of its 4 ligands, and took 3 from other atoms.", "r²SCAN+rVV10": 3.01, "RPBE": -0.85, "rev-vdW-DF2": 2.75}, {"member": "I", "note": "Bonds cut: 3 Zr–I. It had 4 of its 4 ligands already. Its own record lists a doubt.", "r²SCAN+rVV10": 1.03, "RPBE": -0.75, "rev-vdW-DF2": 0.91}], "agreement": {"margin": 0.03, "all methods": {"on_each_member's_sign": {"agree": 2, "disagree": 2}, "on_each_pair's_order": {"agree": 4, "disagree": 2}}, "RPBE against r²SCAN+rVV10": {"on_each_member's_sign": {"agree": 2, "disagree": 2}, "on_each_pair's_order": {"agree": 5, "disagree": 1}, "mean_difference": -2.79, "mean_absolute_difference_as_percent_of_the_mean_size": 91.1, "mean_absolute_difference_in_changes_between_members_as_percent_of_their_mean_size": 72.4}, "rev-vdW-DF2 against r²SCAN+rVV10": {"on_each_member's_sign": {"agree": 4, "disagree": 0}, "on_each_pair's_order": {"agree": 5, "disagree": 1}, "mean_difference": -0.333, "mean_absolute_difference_as_percent_of_the_mean_size": 10.9, "mean_absolute_difference_in_changes_between_members_as_percent_of_their_mean_size": 14.9}}}]}